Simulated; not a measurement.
{"series": "Paramagnetic defects on a site of Si in hafnon, HfSiO₄, at the charge -2", "what_changes": "what is there (a small v is a vacancy)", "about": "These values are gathered from the members' own records, and the series may have further members that aren't given here. A pair of members is compared in the methods that have both. The methods disagree on it if two put it in opposite orders, each by more than any stated margin, and it's otherwise too close to tell if one is within that margin. Signs are counted likewise. A percentage is null where the mean size is within the margin. Agreement between methods doesn't show that they're right.", "quantities": [{"quantity": "the principal hyperfine coupling of ¹⁷⁷Hf, for the shell and along the axis where it's largest in HSE06, in MHz", "methods_and_checks": ["These are calculated by DFT in VASP, in HSE06, a dielectric-dependent PBE0, r²SCAN and PBEsol, all at HSE06's static structure, with no spin–orbit coupling. Even in the hybrids, a small isotropic part can be off by tens of per cent or more for that reason, as each record's tests on radicals show. Each cell has one k-point. For the same spin density a coupling goes as 1/S. Against measured couplings, HSE06's median error in size was 7% for nuclei other than transition-metal guests' own, which passed our check, and 39% for those, which missed it: d³ and d⁵ ions were too small, and the d⁷ and d⁸ ions of Co, Ni and Cu too large."], "members": [{"member": "P_Si, S = 1/2", "note": "never the lowest charge", "HSE06": -5.07, "DD-PBE0": -5.06, "r²SCAN": -6.07, "PBEsol": -4.47}, {"member": "v_Si, S = 1", "note": "never the lowest charge", "HSE06": -5.64, "DD-PBE0": -5.6, "r²SCAN": -5.36, "PBEsol": -4.29}], "agreement": {"margin": 1.0, "all methods": {"on_each_member's_sign": {"agree": 2, "disagree": 0}, "on_each_pair's_order": {"agree": 0, "disagree": 0, "too_close_to_tell": 1}}, "DD-PBE0 against HSE06": {"on_each_member's_sign": {"agree": 2, "disagree": 0}, "on_each_pair's_order": {"agree": 0, "disagree": 0, "too_close_to_tell": 1}, "mean_difference": 0.025, "mean_absolute_difference_as_percent_of_the_mean_size": 0.5, "mean_absolute_difference_in_changes_between_members_as_percent_of_their_mean_size": null}, "r²SCAN against HSE06": {"on_each_member's_sign": {"agree": 2, "disagree": 0}, "on_each_pair's_order": {"agree": 0, "disagree": 0, "too_close_to_tell": 1}, "mean_difference": -0.36, "mean_absolute_difference_as_percent_of_the_mean_size": 12.0, "mean_absolute_difference_in_changes_between_members_as_percent_of_their_mean_size": null}, "PBEsol against HSE06": {"on_each_member's_sign": {"agree": 2, "disagree": 0}, "on_each_pair's_order": {"agree": 0, "disagree": 0, "too_close_to_tell": 1}, "mean_difference": 0.975, "mean_absolute_difference_as_percent_of_the_mean_size": 18.2, "mean_absolute_difference_in_changes_between_members_as_percent_of_their_mean_size": null}}}, {"quantity": "the principal hyperfine coupling of ¹⁷O, for the shell and along the axis where it's largest in HSE06, in MHz", "methods_and_checks": ["These are calculated by DFT in VASP, in HSE06, a dielectric-dependent PBE0, r²SCAN and PBEsol, all at HSE06's static structure, with no spin–orbit coupling. Even in the hybrids, a small isotropic part can be off by tens of per cent or more for that reason, as each record's tests on radicals show. Each cell has one k-point. For the same spin density a coupling goes as 1/S. Against measured couplings, HSE06's median error in size was 7% for nuclei other than transition-metal guests' own, which passed our check, and 39% for those, which missed it: d³ and d⁵ ions were too small, and the d⁷ and d⁸ ions of Co, Ni and Cu too large."], "members": [{"member": "P_Si, S = 1/2", "note": "never the lowest charge", "HSE06": -158.0, "DD-PBE0": -159.0, "r²SCAN": -162.0, "PBEsol": -138.0}, {"member": "v_Si, S = 1", "note": "never the lowest charge", "HSE06": -163.0, "DD-PBE0": -164.0, "r²SCAN": -184.0, "PBEsol": -132.0}], "agreement": {"margin": 1.0, "all methods": {"on_each_member's_sign": {"agree": 2, "disagree": 0}, "on_each_pair's_order": {"agree": 0, "disagree": 1}}, "DD-PBE0 against HSE06": {"on_each_member's_sign": {"agree": 2, "disagree": 0}, "on_each_pair's_order": {"agree": 1, "disagree": 0}, "mean_difference": -1.0, "mean_absolute_difference_as_percent_of_the_mean_size": 0.6, "mean_absolute_difference_in_changes_between_members_as_percent_of_their_mean_size": 0.0}, "r²SCAN against HSE06": {"on_each_member's_sign": {"agree": 2, "disagree": 0}, "on_each_pair's_order": {"agree": 1, "disagree": 0}, "mean_difference": -12.5, "mean_absolute_difference_as_percent_of_the_mean_size": 7.8, "mean_absolute_difference_in_changes_between_members_as_percent_of_their_mean_size": 340.0}, "PBEsol against HSE06": {"on_each_member's_sign": {"agree": 2, "disagree": 0}, "on_each_pair's_order": {"agree": 0, "disagree": 1}, "mean_difference": 25.5, "mean_absolute_difference_as_percent_of_the_mean_size": 15.9, "mean_absolute_difference_in_changes_between_members_as_percent_of_their_mean_size": 220.0}}}, {"quantity": "the principal hyperfine coupling of ²⁹Si, for the shell and along the axis where it's largest in HSE06, in MHz", "methods_and_checks": ["These are calculated by DFT in VASP, in HSE06, a dielectric-dependent PBE0, r²SCAN and PBEsol, all at HSE06's static structure, with no spin–orbit coupling. Even in the hybrids, a small isotropic part can be off by tens of per cent or more for that reason, as each record's tests on radicals show. Each cell has one k-point. For the same spin density a coupling goes as 1/S. Against measured couplings, HSE06's median error in size was 7% for nuclei other than transition-metal guests' own, which passed our check, and 39% for those, which missed it: d³ and d⁵ ions were too small, and the d⁷ and d⁸ ions of Co, Ni and Cu too large."], "members": [{"member": "P_Si, S = 1/2", "note": "never the lowest charge", "HSE06": -57.4, "DD-PBE0": -57.2, "r²SCAN": -58.3, "PBEsol": -60.1}, {"member": "v_Si, S = 1", "note": "never the lowest charge", "HSE06": -15.5, "DD-PBE0": -15.4, "r²SCAN": -16.6, "PBEsol": -17.0}], "agreement": {"margin": 1.0, "all methods": {"on_each_member's_sign": {"agree": 2, "disagree": 0}, "on_each_pair's_order": {"agree": 1, "disagree": 0}}, "DD-PBE0 against HSE06": {"on_each_member's_sign": {"agree": 2, "disagree": 0}, "on_each_pair's_order": {"agree": 1, "disagree": 0}, "mean_difference": 0.15, "mean_absolute_difference_as_percent_of_the_mean_size": 0.4, "mean_absolute_difference_in_changes_between_members_as_percent_of_their_mean_size": 0.2}, "r²SCAN against HSE06": {"on_each_member's_sign": {"agree": 2, "disagree": 0}, "on_each_pair's_order": {"agree": 1, "disagree": 0}, "mean_difference": -1.0, "mean_absolute_difference_as_percent_of_the_mean_size": 2.7, "mean_absolute_difference_in_changes_between_members_as_percent_of_their_mean_size": 0.5}, "PBEsol against HSE06": {"on_each_member's_sign": {"agree": 2, "disagree": 0}, "on_each_pair's_order": {"agree": 1, "disagree": 0}, "mean_difference": -2.1, "mean_absolute_difference_as_percent_of_the_mean_size": 5.8, "mean_absolute_difference_in_changes_between_members_as_percent_of_their_mean_size": 2.9}}}]}